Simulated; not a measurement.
{"material": "P2₁3 FeSi(100) on P4₂/mnm FeGa₃(001)", "family": "junctions of semiconductors and insulators", "design": {"substrate": "FeGa3", "film": "FeSi", "fit": 1}, "method": "One abrupt interface between two stoichiometric slabs in vacuum, at 0 K, with the film strained to the substrate. Indices are on the axes of each space group's standard setting. Each crystal was relaxed beforehand in r²SCAN+rVV10 in VASP. The learned potential PET-MAD ranked its faces and endings, and with D3 chose the arrangement, and but for magnetic metals and some other magnets set the film's thinning and inner displacements and each slab's far face, which DFT holds as they are. r²SCAN+rVV10 in our DFT code (PAW, 480 eV, dipole correction) relaxed up to 6 Å on each side of the interface, and the same atoms of each slab alone, for up to three pairs of endings. The values are those of the pair with the highest work of separation less the cost of its two cuts, which is the potential's less what the bare slabs gain in DFT. Band edges are those of the unstrained bulk crystals in HSE06, plus any spin–orbit shift from r²SCAN in VASP, lined up by the atoms' potentials in each slab's middle, and followed to the interface along any field there.", "check_against_measurements": {"summary": "The valence offsets were compared with published measurements on 103 pairs, whatever face was measured, and the conduction offsets on 40, many of them derived from measured gaps. They were 0.91 and 0.93 eV off (root mean square). Half of the valence offsets were within 0.38 eV, but 19 missed by over 1 eV, and the worst by 3.9 eV. Sorted afterwards, those with a face that is said to be made neutral by a partly filled plane, or with a warning of a field, did no better than predicting no change, and those with a gap of over 6 eV were about 1.2 eV off. The work and the dipole are unchecked. About a fifth of the library was added after this comparison: most of its magnets, ordered alloys and semimetals, every crystal of over 24 atoms, and those with Pr, Nd or a noble gas.", "properties": {"valence offset": {"bar": "missed, with a mean error in a change of 0.92 eV, against a bar of 0.35 and 1.76 for predicting no change", "least_change_taken_as_resolved": "0.95 eV"}, "conduction offset": {"bar": "missed, with a mean error in a change of 0.70 eV, against a bar of 0.35 and 1.42 for predicting no change", "least_change_taken_as_resolved": "0.95 eV"}}}, "warnings": ["FeSi is taken to have no magnetic order, and so has no spin here, whether or not r²SCAN would give it a moment.", "Nothing tests how far the two crystals would react in time, or whether this interface could be grown. Other faces, endings or oxygen contents can give very different values."], "caution": "Some of these results are doubtful; see the notes after them.", "substrate": {"formula": "FeGa3", "space_group": "P4_2/mnm", "lattice_lengths_A": [6.168, 6.168, 6.461], "face": "(001)", "cells_in_the_ending": 1, "outer_planes_before_relaxing": "Ga₂, Fe₂Ga₂ at 1.7 Å (the cut goes through a plane of Ga₄, and leaves it partly filled, with Ga₂)", "on_the_relaxed_bare_face": "each element's outermost atom lies at a depth of 0.0 Å for Ga and 1.3 Å for Fe", "hse06_gap_eV": 0.92, "r2scan_rvv10_gap_without_spin_orbit_coupling_eV": 0.58, "spin_orbit_coupling_included": true, "bare_ionisation_energy_eV": 4.7, "bare_electron_affinity_eV": 3.78}, "film": {"formula": "FeSi", "space_group": "P2_13", "lattice_lengths_A": [4.399, 4.399, 4.399], "face": "(100)", "cells_in_the_ending": 1, "outer_planes_before_relaxing": "FeSi, FeSi at 0.9 Å, FeSi at 2.2 Å", "on_the_relaxed_bare_face": "each element's outermost atom lies at a depth of 0.0 Å for Si and 0.0 Å for Fe", "note": "The lattice lengths are the unstrained crystal's, and the bare levels the strained film's.", "hse06_gap_eV": 1.46, "r2scan_rvv10_gap_without_spin_orbit_coupling_eV": 0.33, "spin_orbit_coupling_included": false, "bare_ionisation_energy_eV": 5.31, "bare_electron_affinity_eV": 3.85}, "fit": "2 cells of FeSi(100) on 1 of FeGa₃(001), with [01-1] along [100], in 38.0 Å² and 144 atoms; the film is strained by −0.9% and −0.9% in the plane and +0.9% along its normal", "values": {"valence_offset_eV": -0.03, "conduction_offset_eV": 0.51, "work_of_separation_J_per_m2": 3.14, "shortest_distance_across_A": 2.25, "interface_dipole_eV": 0.58, "alignment": "between types I and II, as the two valence edges are nearly level"}, "standard_errors": {}, "definitions": {"valence_offset_eV": "The film's valence edge less the substrate's.", "conduction_offset_eV": "The film's conduction edge less the substrate's.", "work_of_separation_J_per_m2": "The energy to part the interface into two relaxed slabs, with the film still strained.", "shortest_distance_across_A": "The shortest distance between an atom of the substrate and one of the film.", "interface_dipole_eV": "How far joining raises the film's levels against the substrate's, from where a common vacuum level puts them."}, "search": ["the learned potential PET-MAD, with D3's dispersion, relaxed 80 placings of 2 pairs of endings, and has a work of separation of 3.48 J/m² for this one", "FeGa₃ ends, before relaxing and in one cell of its face, in Ga₂, Fe₂Ga₂ at 1.7 Å (the cut goes through a plane of Ga₄, and leaves it partly filled, with Ga₂)", "FeSi ends, before relaxing and in one cell of its face, in FeSi, FeSi at 0.9 Å, FeSi at 2.2 Å", "FeSi is chiral, and the search may have laid it in either hand"], "other_endings": ["in the same DFT with FeGa₃ ending in another arrangement of the same planes, which ranks 0.14 J/m² behind: valence offset +0.17 eV, conduction offset +0.71 eV, dipole +0.66 eV and work of separation 3.04 J/m², with a bare ionisation energy of 4.82 eV for FeGa₃ and Fe–Ga nearest across (its joined cell's furthest atom, of Ga, moved 1.62 Å; less sure, for a field in a slab, states deep in a bare slab's gap and a rearranged joined cell)"], "bonding": "shortest distance across 2.25 Å (Fe–Ga, the film's atom first); contacts within 1.17 times their covalent radii and 0.7 Å of both atoms' shortest: Fe–Ga 15.8 per nm² at 2.25–2.67 Å, Si–Fe 7.9 per nm² at 2.35–2.54 Å, Si–Ga 13.1 per nm² at 2.46–2.66 Å, Fe–Fe 10.5 per nm² at 2.63–2.92 Å", "structure": {"cell_A": [[6.168, 0.0, 0.0], [0.0, 6.168, 0.0], [0.0, 0.0, 60.48]], "symbols": "Ga Ga Fe Fe Ga Ga Ga Ga Ga Ga Fe Fe Ga Ga Ga Ga Ga Ga Fe Fe Ga Ga Ga Ga Ga Ga Fe Fe Ga Ga Ga Ga Ga Ga Fe Fe Ga Ga Ga Ga Ga Ga Fe Fe Ga Ga Ga Ga Ga Ga Fe Fe Ga Ga Ga Ga Fe Si Si Fe Fe Si Si Fe Fe Si Si Fe Fe Si Si Fe Fe Si Si Fe Fe Si Si Fe Fe Si Si Fe Fe Si Si Fe Fe Si Si Fe Fe Si Si Fe Fe Si Si Fe Fe Si Si Fe Fe Si Si Fe Fe Si Si Fe Fe Si Si Fe Fe Si Si Fe Fe Si Si Fe Fe Si Si Fe Fe Si Si Fe Fe Si Si Fe Fe Si Si Fe Fe Si Si Fe", "substrate_atoms": 56, "positions_from_the_learned_potential_A": [[4.3, 3.47, 7.41], [5.2, 1.05, 7.31], [5.19, 5.21, 8.63], [0.89, 0.9, 8.77], [0.48, 3.2, 8.49], [3.0, 6.12, 8.45], [0.97, 5.2, 10.21], [5.19, 0.99, 10.22], [4.06, 4.05, 10.34], [2.16, 2.09, 10.34], [4.05, 2.12, 11.91], [2.13, 4.04, 11.91], [0.0, 3.09, 11.88], [3.09, 6.16, 11.89], [2.13, 2.13, 13.44], [4.04, 4.04, 13.44], [5.21, 0.96, 13.61], [0.96, 5.21, 13.61], [5.2, 5.2, 15.14], [0.97, 0.97, 15.14], [0.0, 3.08, 15.14], [3.08, 0.0, 15.14], [0.96, 5.21, 16.67], [5.21, 0.96, 16.67], [4.04, 4.04, 16.84], [2.13, 2.13, 16.84], [4.05, 2.12, 18.37], [2.12, 4.05, 18.37], [0.0, 3.08, 18.37], [3.08, 0.0, 18.37], [2.13, 2.13, 19.9], [4.04, 4.04, 19.9], [5.21, 0.96, 20.07], [0.96, 5.21, 20.07], [5.2, 5.2, 21.6], [0.97, 0.97, 21.6], [0.0, 3.08, 21.6], [3.08, 0.0, 21.6], [0.96, 5.21, 23.13], [5.21, 0.96, 23.13], [4.04, 4.04, 23.3], [2.13, 2.13, 23.3], [4.06, 2.11, 24.83], [2.11, 4.04, 24.85], [6.15, 3.17, 24.79], [3.12, 6.13, 24.89], [2.09, 2.05, 26.26], [4.04, 3.94, 26.49], [5.41, 0.94, 26.28], [0.79, 5.03, 26.6], [5.1, 4.92, 28.54], [0.92, 0.87, 27.94], [0.01, 3.01, 28.18], [2.79, 5.63, 28.14], [4.8, 0.94, 28.81], [2.58, 2.41, 28.88], [5.12, 0.12, 53.13], [2.99, 1.07, 53.17], [3.49, 4.82, 52.49], [4.46, 2.62, 52.27], [5.32, 4.79, 51.04], [4.46, 0.75, 51.0], [0.81, 0.17, 50.17], [2.92, 5.49, 50.08], [5.15, 0.18, 48.87], [2.92, 1.15, 48.77], [3.49, 4.8, 47.98], [4.47, 2.57, 47.88], [5.31, 4.8, 46.66], [4.46, 0.75, 46.56], [0.8, 0.17, 45.76], [2.92, 5.5, 45.66], [5.15, 0.18, 44.44], [2.92, 1.15, 44.34], [3.49, 4.8, 43.54], [4.47, 2.57, 43.44], [5.31, 4.8, 42.22], [4.46, 0.75, 42.12], [0.8, 0.17, 41.32], [2.92, 5.5, 41.22], [5.15, 0.18, 40.0], [2.92, 1.15, 39.9], [3.49, 4.8, 39.1], [4.47, 2.57, 39.01], [5.31, 4.8, 37.79], [4.46, 0.75, 37.68], [0.8, 0.17, 36.89], [2.92, 5.5, 36.78], [5.15, 0.18, 35.57], [2.92, 1.15, 35.47], [3.49, 4.8, 34.68], [4.46, 2.57, 34.57], [5.31, 4.81, 33.36], [4.47, 0.75, 33.28], [0.81, 0.15, 32.45], [2.93, 5.48, 32.41], [5.13, 0.18, 31.16], [2.94, 1.14, 31.13], [3.53, 4.76, 30.31], [4.51, 2.66, 30.23], [2.03, 3.2, 53.13], [6.07, 4.16, 53.17], [0.41, 1.73, 52.49], [1.38, 5.71, 52.27], [2.24, 1.71, 51.04], [1.38, 3.83, 51.0], [3.89, 3.26, 50.17], [6.0, 2.41, 50.08], [2.07, 3.26, 48.87], [6.01, 4.23, 48.77], [0.41, 1.72, 47.98], [1.38, 5.65, 47.88], [2.22, 1.72, 46.66], [1.37, 3.83, 46.56], [3.89, 3.26, 45.76], [6.0, 2.41, 45.66], [2.07, 3.26, 44.44], [6.0, 4.23, 44.34], [0.41, 1.72, 43.54], [1.38, 5.65, 43.44], [2.22, 1.72, 42.22], [1.37, 3.83, 42.12], [3.89, 3.26, 41.32], [6.0, 2.41, 41.22], [2.07, 3.26, 40.0], [6.0, 4.23, 39.9], [0.41, 1.72, 39.1], [1.38, 5.65, 39.01], [2.22, 1.72, 37.79], [1.37, 3.83, 37.68], [3.89, 3.26, 36.89], [6.0, 2.41, 36.78], [2.07, 3.26, 35.57], [6.0, 4.23, 35.47], [0.4, 1.72, 34.67], [1.38, 5.65, 34.58], [2.22, 1.72, 33.37], [1.37, 3.83, 33.27], [3.89, 3.27, 32.47], [6.01, 2.43, 32.37], [2.04, 3.23, 31.18], [6.03, 4.23, 30.88], [0.56, 1.64, 30.31], [1.41, 5.68, 30.16]], "relaxed_positions_A": [[4.3, 3.47, 7.41], [5.2, 1.05, 7.31], [5.19, 5.21, 8.63], [0.89, 0.9, 8.77], [0.48, 3.2, 8.49], [3.0, 6.12, 8.45], [0.97, 5.2, 10.21], [5.19, 0.99, 10.22], [4.06, 4.05, 10.34], [2.16, 2.09, 10.34], [4.05, 2.12, 11.91], [2.13, 4.04, 11.91], [0.0, 3.09, 11.88], [3.09, 6.16, 11.89], [2.13, 2.13, 13.44], [4.04, 4.04, 13.44], [5.21, 0.96, 13.61], [0.96, 5.21, 13.61], [5.2, 5.2, 15.14], [0.97, 0.97, 15.14], [0.0, 3.08, 15.14], [3.08, 0.0, 15.14], [0.96, 5.21, 16.67], [5.21, 0.96, 16.67], [4.04, 4.04, 16.84], [2.13, 2.13, 16.84], [4.05, 2.12, 18.37], [2.12, 4.05, 18.37], [0.0, 3.08, 18.37], [3.08, 0.0, 18.37], [2.13, 2.13, 19.9], [4.04, 4.04, 19.9], [5.21, 0.96, 20.07], [0.96, 5.21, 20.07], [5.2, 5.2, 21.6], [0.97, 0.97, 21.6], [0.0, 3.08, 21.6], [3.08, 0.0, 21.6], [0.96, 5.21, 23.13], [5.21, 0.96, 23.13], [4.04, 4.04, 23.3], [2.13, 2.13, 23.3], [4.07, 2.11, 24.84], [2.12, 4.04, 24.83], [6.14, 3.22, 24.77], [3.14, 6.12, 24.93], [2.1, 2.05, 26.26], [4.04, 3.93, 26.53], [5.5, 1.03, 26.26], [0.82, 5.03, 26.63], [5.14, 4.91, 28.66], [0.93, 0.86, 27.95], [0.07, 3.02, 28.27], [2.82, 5.62, 28.15], [4.82, 0.94, 28.79], [2.59, 2.44, 28.88], [5.1, 0.09, 53.16], [2.97, 1.05, 53.2], [3.48, 4.79, 52.53], [4.45, 2.6, 52.31], [5.31, 4.76, 51.08], [4.45, 0.72, 51.03], [0.8, 0.15, 50.2], [2.91, 5.46, 50.11], [5.14, 0.15, 48.9], [2.91, 1.12, 48.8], [3.48, 4.78, 48.01], [4.45, 2.54, 47.91], [5.29, 4.78, 46.69], [4.44, 0.72, 46.59], [0.79, 0.15, 45.79], [2.9, 5.47, 45.69], [5.14, 0.15, 44.48], [2.9, 1.12, 44.37], [3.48, 4.78, 43.58], [4.45, 2.54, 43.48], [5.29, 4.78, 42.26], [4.44, 0.72, 42.16], [0.79, 0.15, 41.36], [2.9, 5.47, 41.25], [5.14, 0.15, 40.04], [2.9, 1.12, 39.94], [3.48, 4.78, 39.14], [4.45, 2.54, 39.04], [5.29, 4.78, 37.82], [4.44, 0.72, 37.72], [0.79, 0.15, 36.92], [2.9, 5.47, 36.82], [5.14, 0.15, 35.6], [2.9, 1.12, 35.5], [3.47, 4.77, 34.7], [4.45, 2.54, 34.61], [5.3, 4.78, 33.4], [4.46, 0.72, 33.29], [0.79, 0.13, 32.48], [2.9, 5.46, 32.42], [5.14, 0.13, 31.17], [2.93, 1.11, 31.13], [3.51, 4.72, 30.34], [4.5, 2.61, 30.26], [2.02, 3.17, 53.16], [6.06, 4.13, 53.2], [0.39, 1.7, 52.53], [1.37, 5.68, 52.31], [2.22, 1.68, 51.08], [1.37, 3.81, 51.03], [3.88, 3.23, 50.2], [5.99, 2.38, 50.11], [2.05, 3.23, 48.9], [5.99, 4.2, 48.8], [0.39, 1.69, 48.01], [1.37, 5.62, 47.91], [2.21, 1.69, 46.69], [1.36, 3.8, 46.59], [3.87, 3.23, 45.79], [5.99, 2.39, 45.69], [2.06, 3.23, 44.48], [5.99, 4.21, 44.37], [0.39, 1.69, 43.58], [1.37, 5.62, 43.48], [2.21, 1.69, 42.26], [1.36, 3.8, 42.16], [3.87, 3.23, 41.36], [5.99, 2.39, 41.25], [2.06, 3.23, 40.04], [5.99, 4.21, 39.94], [0.39, 1.69, 39.14], [1.37, 5.62, 39.04], [2.21, 1.69, 37.82], [1.36, 3.8, 37.72], [3.87, 3.23, 36.92], [5.99, 2.39, 36.82], [2.06, 3.23, 35.6], [5.99, 4.21, 35.5], [0.39, 1.69, 34.7], [1.36, 5.62, 34.61], [2.21, 1.69, 33.4], [1.35, 3.8, 33.3], [3.88, 3.25, 32.49], [5.99, 2.39, 32.41], [2.02, 3.2, 31.21], [6.02, 4.19, 30.94], [0.55, 1.59, 30.35], [1.39, 5.63, 30.13]], "largest_force_eV_per_A": 0.056}, "notes_on_the_results": {"warnings": ["FeGa₃'s bare levels, and so the dipole, are those of its partly filled plane, and may be far from a real surface's. So may the line-up, where the crystals hardly bond.", "Alone, the slab of FeSi has states deep in its gap, as a face that isn't fully reconstructed does. Its bare levels, the dipole and the work may therefore be far from a real surface's, and so may the line-up where the crystals hardly bond.", "The joined cell has next to no gap in r²SCAN, so the offsets depend on how the states there are filled."]}, "run_times": ["structure search with the learned potential PET-MAD and D3 (144 atoms): 395 s on 16 vCPUs (AMD EPYC).", "r²SCAN+rVV10 potentials and edges of a bulk crystal in our DFT code, 2 runs (8 to 16 atoms): 6 to 7 s each on 16 vCPUs (AMD EPYC).", "HSE06 band edges of a bulk crystal in our DFT code (16 atoms): 9 s on 60 vCPUs (AMD EPYC).", "HSE06 band edges of a bulk crystal in our DFT code (8 atoms): 10 s on 16 vCPUs (AMD EPYC).", "r²SCAN+rVV10 relaxation of a slab in our DFT code, 5 runs (56 to 144 atoms): 117 to 1,349 s each on 16 vCPUs (AMD EPYC).", "r²SCAN+rVV10 single point of a slab in our DFT code, 5 runs (56 to 144 atoms): 42 to 320 s each on 16 vCPUs (AMD EPYC)."]}